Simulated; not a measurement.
{"series": "Pairs of an interstitial H with a defect on a site of Al in rhombohedral LaAlO3, at the charge +1", "what_changes": "the partner", "about": "These values are gathered from the members' own records, and the series may have further members that aren't given here. A pair of members is compared in the methods that have both. The methods disagree on it if two put it in opposite orders, each by more than any stated margin, and it's otherwise too close to tell if one is within that margin. Signs are counted likewise. A percentage is null where the mean size is within the margin. Agreement between methods doesn't show that they're right.", "quantities": [{"quantity": "the relaxation volume with the Fermi level tied to the conduction band's edge, in Å³", "methods_and_checks": ["Plane-wave PAW DFT, from supercells' stresses, with each method on its own lattice. Against measurements, and as a share of their mean size, HSE06 missed the volumes of 12 dopants in Si, Ge, GaAs and diamond by 20% on average, the pressure shifts of 16 levels in Si, Ge, GaAs and InP by 19%, and the traceless dipoles of 6 defects in Si and diamond by 26%, with every clear sign right. Most of those levels' shifts are largely the band's own. No other host was checked, and so no oxide or nitride."], "members": [{"member": "Hf on a site of Al", "HSE06": 18.4, "DD-r²SCAN": 18.5, "r²SCAN": 18.6}, {"member": "Mg on a site of Al", "HSE06": 9.7, "DD-r²SCAN": 9.5, "HSEsol": 8.7}], "agreement": {"margin": 0.7, "all methods": {"on_each_member's_sign": {"agree": 2, "disagree": 0}, "on_each_pair's_order": {"agree": 1, "disagree": 0}}, "DD-r²SCAN against HSE06": {"on_each_member's_sign": {"agree": 2, "disagree": 0}, "on_each_pair's_order": {"agree": 1, "disagree": 0}, "mean_difference": -0.05, "mean_absolute_difference_as_percent_of_the_mean_size": 1.1, "mean_absolute_difference_in_changes_between_members_as_percent_of_their_mean_size": 3.4}}}]}